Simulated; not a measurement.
{"film": "amorphous In–Zn oxide (In:Zn = 1:1)", "defect": "one added F", "series": "Added F atoms in amorphous In–Zn oxide (In:Zn = 1:1), from site to site", "method": "Plane-wave PAW DFT in our DFT code, at the one k-point (¼, ¼, ¼) and at the film's own fixed lattice. r²SCAN found the structures, with the middle of a smooth cutoff at 330 eV in the searches and then at 540 eV. HSE06, DD-PBE0 and HISS are single points at those structures, at 510 eV. DD-PBE0 has 1/ε∞ = 0.248 of exact exchange, by the film's calculated ε∞, and HISS is a double range-separated hybrid. An even number of electrons was relaxed without spin, and then tested for a lower magnetic state in r²SCAN, but not in the hybrids. \"HSE06, relaxed\" is no single point, but has each structure converged again in HSE06. At each charge DFT relaxed starting structures about the site. Where a first round of those gave a form of the wanted sort, with an even number of electrons, a learned potential proposed more. The lowest form of that sort was taken, which needn't be the lowest in the cell. Where hops were searched, it then settled, step by step, into any lower minimum that it reaches with its charge kept, either over less than 0.2 eV or, if that minimum is no hop away, by a way no higher than its lowest hop. The film wasn't annealed about it. Only the ion F⁻ was searched, between the film's atoms or in the place of an O that it pushes out. The first starts lay within about 3.5 Å of the chosen O, and were followed wherever they relaxed to. A hop moves the defect by over 1.5 Å, or changes which anions are bonded to each other. It keeps its charge all the way, and in r²SCAN has a barrier back of at least 0.15 eV. Ways on which the charge leaves for a band weren't aimed at, and don't count. A move of under 2.5 Å counts only if the ion both loses a metal and gains one. Changing places with an O was hardly searched. A hop may only cross the void that it's in, and leaving that can take several times as much, so the lowest doesn't show how mobile it is. A hop's barrier is r²SCAN's highest saddle over the start, with no zero-point energy or correction for images. Where it has several, those within 0.1 eV of that one were tested too, and some lower ones, as where its prefactor is large. Its rate adds the waiting time over any of them that lengthens the wait by a quarter or more in some method. An untested one may still be the slowest. A rate is along that one way, and counts no time in any minimum but the start. A hop's end may fall further. A single hop may be undone, so these aren't the activation energies of diffusion. Climbing-image nudged elastic bands (NEBs) ran towards the likeliest neighbouring minima. A saddle was sought at each hump, and any that converged was relaxed down both sides, until saddles, or NEBs with no hump, joined the two ends, or a few rounds had run. The lowest hops found are given, with each sort of end in turn. Rates are from harmonic transition-state theory with quantum modes and no thermal expansion, times Skodje and Truhlar's tunnelling factor for a parabolic barrier. A prefactor is one saddle's rate divided by exp(−barrier/kT), so it includes the zero-point energy, which the barrier leaves out. Every method's rate has r²SCAN's prefactor, in which any other mode within 15 cm⁻¹ of zero counts as 15. The modes are the whole cell's, at the lower cutoff. Structures and charges are r²SCAN's. A way that was still unjoined after a few rounds of NEBs was dropped, unless those put it under every joined hop, in which case more were run. In, Ga and Zn count as bonded to O, F or N within 2.65, 2.35 and 2.5 Å, and to Cl within 0.35 more. Two anions are bonded within 2.1 Å, or 2.3 with Cl. A metal's count of O leaves out an added O₂. Its bond to O is broken or made if it passes that length by 0.15 Å on both sides.", "film's_making": "The film is modelled by 7 cubic, periodic and stoichiometric cells of 162 atoms, with no surface and no hydrogen of their own. A learned potential cooled each from a melt, at 10 K/ps from 1,900 to 700 K, at no pressure. 5 more of this film's cells were dropped for beginning to crystallise. r²SCAN relaxed the cells to zero pressure, though a cube keeps a shear stress of about 1 GPa, and aged them: it put a vacancy (neutral, and +2) or a proton at each O, or a hydride beside each metal atom, relaxed, undid that and relaxed again, and kept any form that was over 0.04 eV lower with no O–O or metal–metal bond. A wider search can still find lower ones. A sputtered or ALD film isn't made so, and its structure may differ.", "known_errors": "At 14 sites of seven such defects in two compositions, r²SCAN's search was repeated with about twice the starts and paths. Two, of F and Cl in an O's place, found lower starts and hadn't ended. Of the others' 14 lowest barriers, eight stayed within 0.05 eV, and six fell, by 3 to 23%, so a lower hop is often missed. Converged again in cells four times as large, in r²SCAN at the lower cutoff, 13 barriers moved by 0.06 eV (root mean square; 4% of their mean), and one of them by about 20%. Another, which moves 26 atoms, didn't converge there. At the same structures, 94 r²SCAN barriers, none of them O₂'s, differed in VASP by 0.05 eV (root mean square; 4% of their mean), and the oxide ion's by 9%. Against the RPA at the same structures, 131 barriers of F, Cl, N₂ and the oxide ion differed by 8% in r²SCAN, 4% in HSE06, 5% in DD-PBE0 and 14% in HISS (root mean squares, over their mean of 1.3 eV). These defects' prefactors weren't tested, and nor was the harmonic approximation.", "lab_check": "We know of no measured barrier or rate that is surely this defect's, so these values are unchecked.", "cell": {"atoms": "In36 Zn36 O90", "side_Å": 12.78, "film's_density_g/cm³": 6.32}, "site": "cell 6, site 82, an O that was chosen at random, apart from its cell's others", "charges": [{"charge": "−1", "start": {"it_is": "a fluoride ion", "its_anions": [{"atom": "F", "its_metals_(and_how_many_O_each_has)": "Zn at 2.04 Å (4 O), In at 2.10 Å (5 O), Zn at 2.11 Å (4 O)", "Bader_charge_e": -0.8}]}, "search": "21 relaxations at neighbouring places, 32 NEBs and 28 saddles, some of which may be the same", "hops": [{"hop": "F moves to another place", "its_move_Å": 3.09, "its_metals": {"kept": "none", "lost": "InZn2", "gained": "In2Zn"}, "saddles_on_the_way": 2, "film's_change": {"furthest_move": "F by 3.09 Å", "move_over_0.5_Å": "1 F, 5 O, 4 Zn and 3 In", "bonds_broken": "3 In–O and 4 Zn–O", "bonds_made": "4 In–O and 7 Zn–O"}, "saddle": {"its_unstable_mode_moves_most": "F", "its_anions": [{"atom": "F", "its_metals_(and_how_many_O_each_has)": "In at 2.18 Å (5 O), Zn at 2.31 Å (4 O), Zn at 2.49 Å (3 O)", "Bader_charge_e": -0.8}], "atoms_within_3.5_Å_of_the_moving_F_xyz": "F 0.00 0.00 0.00; In 0.71 0.35 2.03; Zn -2.13 0.67 0.60; Zn 0.99 -2.28 0.21; O 1.85 1.48 -0.95; O -1.29 -0.45 2.17; In -0.06 2.20 -1.52; O 1.87 -1.35 1.58; O -1.91 -1.44 -1.58; O -2.12 1.54 -1.21; In 2.13 -0.05 -2.28; O 0.27 0.45 -3.12; O -0.67 -3.16 0.60; Zn -2.20 -2.10 1.41; O 0.32 2.40 2.45", "imaginary_wavenumber_cm⁻¹": 124}, "end": {"it_is": "a fluoride ion", "its_anions": [{"atom": "F", "its_metals_(and_how_many_O_each_has)": "Zn at 2.00 Å (4 O), In at 2.16 Å (5 O), In at 2.24 Å (6 O)", "Bader_charge_e": -0.79}]}, "end_over_the_start_eV": {"r²SCAN": 0.85, "HSE06": 1.07, "DD-PBE0": 1.07, "HISS": 1.4, "HSE06, relaxed": 1.01}, "barrier_eV": {"r²SCAN": 1.05, "HSE06": 1.26, "DD-PBE0": 1.26, "HISS": 1.63, "HSE06, relaxed": 1.23}, "barrier's_range_across_methods": {"eV": 0.58, "percent_of_their_mean": 45}, "zero-point_change_eV": -0.11, "rates": {"100 °C": {"prefactor_THz": 570.0, "log10_of_the_rate_per_second": {"r²SCAN": 0.6, "HSE06": -2.3, "DD-PBE0": -2.3, "HISS": -7.3, "HSE06, relaxed": -1.8}, "range_in_decades": 7.8}, "250 °C": {"prefactor_THz": 390.0, "log10_of_the_rate_per_second": {"r²SCAN": 4.5, "HSE06": 2.5, "DD-PBE0": 2.4, "HISS": -1.1, "HSE06, relaxed": 2.8}, "range_in_decades": 5.6}, "400 °C": {"prefactor_THz": 330.0, "log10_of_the_rate_per_second": {"r²SCAN": 6.7, "HSE06": 5.1, "DD-PBE0": 5.1, "HISS": 2.3, "HSE06, relaxed": 5.3}, "range_in_decades": 4.3}}, "notes": ["Much of the cell rearranges on the way, so its barrier and prefactor may depend strongly on the cell's size."]}, {"hop": "F moves to another place", "its_move_Å": 2.17, "its_metals": {"kept": "Zn", "lost": "InZn", "gained": "In2"}, "saddles_on_the_way": 1, "film's_change": {"furthest_move": "F by 2.17 Å", "move_over_0.5_Å": "1 F, 1 O and 1 Zn", "bonds_broken": "1 In–O and 1 Zn–O", "bonds_made": "1 Zn–O"}, "saddle": {"its_unstable_mode_moves_most": "F", "its_anions": [{"atom": "F", "its_metals_(and_how_many_O_each_has)": "Zn at 2.02 Å (4 O), In at 2.27 Å (5 O), Zn at 2.34 Å (4 O)", "Bader_charge_e": -0.82}], "atoms_within_3.5_Å_of_the_moving_F_xyz": "F 0.00 0.00 0.00; Zn -0.02 -0.17 2.01; In 2.25 0.09 -0.29; Zn -2.31 -0.34 -0.14; O -1.38 -1.13 -1.85; O 0.69 1.21 -2.20; O 1.93 -0.23 1.84; In 0.31 2.62 -0.65; O -1.98 -0.43 1.85; In 0.23 -2.44 -1.36; O 2.02 2.10 0.50; O 2.09 -1.41 -1.76; Zn -0.48 0.04 -3.18; O 0.24 1.53 2.94; O -3.15 1.41 -0.37", "imaginary_wavenumber_cm⁻¹": 105}, "end": {"it_is": "a fluoride ion", "its_anions": [{"atom": "F", "its_metals_(and_how_many_O_each_has)": "Zn at 2.02 Å (4 O), In at 2.16 Å (5 O), In at 2.28 Å (6 O)", "Bader_charge_e": -0.81}]}, "end_over_the_start_eV": {"r²SCAN": 1.27, "HSE06": 1.28, "DD-PBE0": 1.28, "HISS": 1.32, "HSE06, relaxed": 1.28}, "barrier_eV": {"r²SCAN": 1.45, "HSE06": 1.46, "DD-PBE0": 1.46, "HISS": 1.51, "HSE06, relaxed": 1.46}, "barrier's_range_across_methods": {"eV": 0.06, "percent_of_their_mean": 4}, "zero-point_change_eV": 0.0, "rates": {"100 °C": {"prefactor_THz": 7.2, "log10_of_the_rate_per_second": {"r²SCAN": -6.7, "HSE06": -6.9, "DD-PBE0": -6.9, "HISS": -7.6, "HSE06, relaxed": -6.9}, "range_in_decades": 0.9}, "250 °C": {"prefactor_THz": 8.0, "log10_of_the_rate_per_second": {"r²SCAN": -1.1, "HSE06": -1.2, "DD-PBE0": -1.2, "HISS": -1.7, "HSE06, relaxed": -1.2}, "range_in_decades": 0.6}, "400 °C": {"prefactor_THz": 8.4, "log10_of_the_rate_per_second": {"r²SCAN": 2.1, "HSE06": 2.0, "DD-PBE0": 2.0, "HISS": 1.6, "HSE06, relaxed": 2.0}, "range_in_decades": 0.5}}}], "barriers_of_the_other_hops_that_were_found,_in_r²SCAN_at_the_lower_cutoff_eV": [1.48, 1.48, 1.7]}], "note_on_the_runs": "A run of rough relaxations has up to four, with the time of all and the steps of the longest.", "run_times": ["rough r²SCAN relaxations of a search, in our DFT code, 6 runs (163 atoms): 98 to 1,191 s each on 4 vCPUs (AMD EPYC, Intel Xeon).", "rough r²SCAN bands, with their saddles and descents, in our DFT code, 32 runs (163 atoms): 219 to 6,613 s each on 4 vCPUs (AMD EPYC, Intel Xeon).", "r²SCAN saddle search and single point, in our DFT code, 2 runs (163 atoms): 277 to 281 s each on 8 vCPUs (AMD EPYC).", "single points in HSE06, DD-PBE0, HISS, with the search for lower states, in our DFT code, 4 runs (163 atoms): 595 to 2,331 s each on 16 vCPUs (AMD EPYC, Intel Xeon).", "HSE06 saddle search and single point, in our DFT code, 2 runs (163 atoms): 666 to 823 s each on 16 vCPUs (AMD EPYC).", "r²SCAN relaxation and single point, in our DFT code, 2 runs (163 atoms): 235 to 345 s each on 8 vCPUs (AMD EPYC, Intel Xeon).", "HSE06 relaxation and single point, in our DFT code, 2 runs (163 atoms): 341 to 374 s each on 16 vCPUs (AMD EPYC).", "the whole cell's rough r²SCAN force constants, by finite differences, in our DFT code, 2 runs (163 atoms): 188 s each on one H100.", "the whole cell's rough r²SCAN force constants, by finite differences, in our DFT code (163 atoms): 14,183 s on 4 vCPUs (AMD EPYC)."]}